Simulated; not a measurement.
{"series": "Au in silicides, between the sites", "what_changes": "the host", "about": "These values are gathered from the members' own records, and the series may have further members that aren't given here. A pair of members is compared in the methods that have both. The methods disagree on it if two put it in opposite orders, each by more than any stated margin, and it's otherwise too close to tell if one is within that margin. Signs are counted likewise. A percentage is null where the mean size is within the margin. Agreement between methods doesn't show that they're right.", "quantities": [{"quantity": "the solution energy from the guest's element, in eV", "methods_and_checks": [{"for": ["C49 TiSi₂", "TiSi", "TiSi₂", "Ti₅Si₃", "CoSi₂", "NiSi", "NiSi₂", "Ni₃Si", "ZrSi₂", "NbSi₂", "MoSi₂", "Mo₃Si", "CsCl-type RuSi", "RhSi", "Pd₂Si", "TaSi₂", "WSi₂", "IrSi"], "about": "Calculated in the DFT code at 0 K, at r²SCAN's structures, which began from a learned potential's search. The other methods are single points. These solution energies haven't been checked against measurements."}, {"for": ["VSi₂", "CoSi"], "about": "The other methods are single points. These solution energies haven't been checked against measurements."}], "members": [{"member": "C49 TiSi₂", "r²SCAN": 3.96, "PBEsol": 3.97, "RPBE": 3.75, "optB86b-vdW": 3.9}, {"member": "TiSi", "note": "In its lowest form the guest has taken a host atom's site, and pushed that atom out.", "r²SCAN": 4.38, "PBEsol": 4.17, "RPBE": 4.05, "optB86b-vdW": 4.19}, {"member": "TiSi₂", "r²SCAN": 3.21, "PBEsol": 3.41, "RPBE": 3.23, "optB86b-vdW": 3.22}, {"member": "Ti₅Si₃", "note": "In its lowest form the guest has taken a host atom's site, and pushed that atom out.", "r²SCAN": 1.35, "PBEsol": 1.14, "RPBE": 1.23, "optB86b-vdW": 1.09}, {"member": "VSi₂"}, {"member": "CoSi"}, {"member": "CoSi₂", "note": "In its lowest form the guest has taken a host atom's site, and pushed that atom out. Its own record lists a doubt.", "r²SCAN": 1.47, "PBEsol": 1.27, "RPBE": 1.45, "optB86b-vdW": 1.54}, {"member": "NiSi", "note": "In its lowest form the guest has taken a host atom's site, and pushed that atom out.", "r²SCAN": 2.28, "PBEsol": 2.19, "RPBE": 2.09, "optB86b-vdW": 2.17}, {"member": "NiSi₂", "note": "In its lowest form the guest has taken a host atom's site, and pushed that atom out.", "r²SCAN": 3.81, "PBEsol": 3.21, "RPBE": 3.14, "optB86b-vdW": 3.27}, {"member": "Ni₃Si", "note": "In its lowest form the guest has taken a host atom's site, and pushed that atom out.", "r²SCAN": 4.89, "PBEsol": 4.67, "RPBE": 4.18, "optB86b-vdW": 4.34}, {"member": "ZrSi₂", "r²SCAN": 1.91, "PBEsol": 1.92, "RPBE": 1.99, "optB86b-vdW": 2.04}, {"member": "NbSi₂", "r²SCAN": 4.02, "PBEsol": 4.07, "RPBE": 4.01, "optB86b-vdW": 3.95}, {"member": "MoSi₂", "note": "Its own record lists a doubt.", "r²SCAN": 5.92, "PBEsol": 5.77, "RPBE": 5.63, "optB86b-vdW": 5.53}, {"member": "Mo₃Si", "note": "In its lowest form the guest has taken a host atom's site, and pushed that atom out.", "r²SCAN": 7.49, "PBEsol": 7.25, "RPBE": 6.9, "optB86b-vdW": 6.99}, {"member": "CsCl-type RuSi", "note": "In its lowest form the guest has taken a host atom's site, and pushed that atom out.", "r²SCAN": 8.67, "PBEsol": 8.47, "RPBE": 7.85, "optB86b-vdW": 7.9}, {"member": "RhSi", "note": "In its lowest form the guest has taken a host atom's site, and pushed that atom out.", "r²SCAN": 3.9, "PBEsol": 3.87, "RPBE": 3.6, "optB86b-vdW": 3.61}, {"member": "Pd₂Si", "r²SCAN": 0.68, "PBEsol": 0.88, "RPBE": 0.62, "optB86b-vdW": 0.79}, {"member": "TaSi₂", "r²SCAN": 4.72, "PBEsol": 4.64, "RPBE": 4.55, "optB86b-vdW": 4.52}, {"member": "WSi₂", "note": "Its own record lists a doubt.", "r²SCAN": 6.55, "PBEsol": 6.28, "RPBE": 6.16, "optB86b-vdW": 6.06}, {"member": "IrSi", "note": "In its lowest form the guest has taken a host atom's site, and pushed that atom out.", "r²SCAN": 2.79, "PBEsol": 2.76, "RPBE": 2.52, "optB86b-vdW": 2.51}]}, {"quantity": "the migration barrier as an interstitial, along the easiest direction, in eV", "methods_and_checks": [{"for": ["C49 TiSi₂", "TiSi", "TiSi₂", "Ti₅Si₃", "CoSi₂", "NiSi", "NiSi₂", "Ni₃Si", "ZrSi₂", "NbSi₂", "MoSi₂", "Mo₃Si", "CsCl-type RuSi", "RhSi", "Pd₂Si", "TaSi₂", "WSi₂", "IrSi"], "about": "Calculated in the DFT code at 0 K, at r²SCAN's structures, which began from a learned potential's search. The other methods are single points. Interstitials' barriers in compounds haven't been checked against measurements."}, {"for": ["VSi₂", "CoSi"], "about": "The other methods are single points. Interstitials' barriers in compounds haven't been checked against measurements."}], "members": [{"member": "C49 TiSi₂", "r²SCAN": 1.46, "PBEsol": 1.42, "RPBE": 1.31, "optB86b-vdW": 1.39}, {"member": "TiSi", "note": "In its lowest form the guest has taken a host atom's site, and pushed that atom out.", "r²SCAN": 2.07, "PBEsol": 2.11, "RPBE": 1.99, "optB86b-vdW": 1.98}, {"member": "TiSi₂", "r²SCAN": 0.99, "PBEsol": 0.87, "RPBE": 0.83, "optB86b-vdW": 0.87}, {"member": "Ti₅Si₃", "note": "In its lowest form the guest has taken a host atom's site, and pushed that atom out.", "r²SCAN": 0.51, "PBEsol": 0.62, "RPBE": 0.56, "optB86b-vdW": 0.59}, {"member": "VSi₂"}, {"member": "CoSi"}, {"member": "CoSi₂", "note": "In its lowest form the guest has taken a host atom's site, and pushed that atom out. Its own record lists a doubt.", "r²SCAN": 3.16, "PBEsol": 3.11, "RPBE": 2.81, "optB86b-vdW": 2.92}, {"member": "NiSi", "note": "In its lowest form the guest has taken a host atom's site, and pushed that atom out.", "r²SCAN": 2.43, "PBEsol": 2.44, "RPBE": 2.17, "optB86b-vdW": 2.32}, {"member": "NiSi₂", "note": "In its lowest form the guest has taken a host atom's site, and pushed that atom out.", "r²SCAN": 1.93, "PBEsol": 1.78, "RPBE": 1.62, "optB86b-vdW": 1.64}, {"member": "Ni₃Si", "note": "In its lowest form the guest has taken a host atom's site, and pushed that atom out.", "r²SCAN": 1.65, "PBEsol": 1.68, "RPBE": 1.36, "optB86b-vdW": 1.51}, {"member": "ZrSi₂", "r²SCAN": 1.67, "PBEsol": 1.54, "RPBE": 1.44, "optB86b-vdW": 1.54}, {"member": "NbSi₂", "r²SCAN": 1.17, "PBEsol": 1.04, "RPBE": 0.99, "optB86b-vdW": 1.05}, {"member": "MoSi₂", "note": "Its own record lists a doubt.", "r²SCAN": 1.48, "PBEsol": 1.44, "RPBE": 1.34, "optB86b-vdW": 1.38}, {"member": "Mo₃Si", "note": "In its lowest form the guest has taken a host atom's site, and pushed that atom out.", "r²SCAN": 1.41, "PBEsol": 1.46, "RPBE": 1.4, "optB86b-vdW": 1.44}, {"member": "CsCl-type RuSi", "note": "In its lowest form the guest has taken a host atom's site, and pushed that atom out. Its own record lists a doubt.", "r²SCAN": 1.15, "PBEsol": 1.11, "RPBE": 1.11, "optB86b-vdW": 1.1}, {"member": "RhSi", "note": "In its lowest form the guest has taken a host atom's site, and pushed that atom out.", "r²SCAN": 0.87, "PBEsol": 0.84, "RPBE": 0.83, "optB86b-vdW": 0.85}, {"member": "Pd₂Si", "note": "Its own record lists a doubt.", "r²SCAN": 3.38, "PBEsol": 3.61, "RPBE": 3.07, "optB86b-vdW": 3.43}, {"member": "TaSi₂", "r²SCAN": 1.23, "PBEsol": 1.1, "RPBE": 1.06, "optB86b-vdW": 1.1}, {"member": "WSi₂", "note": "Its own record lists a doubt.", "r²SCAN": 1.57, "PBEsol": 1.54, "RPBE": 1.47, "optB86b-vdW": 1.51}, {"member": "IrSi", "note": "In its lowest form the guest has taken a host atom's site, and pushed that atom out.", "r²SCAN": 1.52, "PBEsol": 1.37, "RPBE": 1.46, "optB86b-vdW": 1.43}]}]}